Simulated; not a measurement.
{"series": "Thermal ALD from WCl6 and Si2H6", "what_changes": "the film or its face", "about": "These values are gathered from the members' own records, and the series may have further members that aren't given here. A pair of members is compared in the methods that have both. The methods disagree on it if two put it in opposite orders, each by more than any stated margin, and it's otherwise too close to tell if one is within that margin. Signs are counted likewise. A percentage is null where the mean size is within the margin. Agreement between methods doesn't show that they're right.", "quantities": [{"quantity": "the lowest temperature at which the film grows, limited or not, in K", "methods_and_checks": ["Our own mean-field simulations of thermal ALD on one face of the film, every 25 °C from 50 to 650 °C, with rate constants from plane-wave DFT: rev-vdW-DF2's structures and vibrations, and each functional's single points. Doses are 10 Pa of the precursor for 2 s and 100 Pa of each co-reactant for 10 s. optB88-vdW is close kin to rev-vdW-DF2, and RPBE has no dispersion, which can give a molecule a false barrier to landing. The model has only the film's own surface and buries free carbon only where a quantity says so, so it can miss the decomposition that ends a real window. It assumes that by-products never return, so that an uphill cycle can run, that a dose of Si or B limits itself, and that just one layer of a compound film can react in a cycle, and mixes freely. It also assumes that H and a co-reactant's own species don't crowd the precursor's, though in DFT's layers they do. Many windows rest on that, so a note gives rev-vdW-DF2's value with shared crowding where it differs. Each cycle has its own list of steps, whose choice can change a carbon-bearing precursor's growth hundreds of times, and decide whether there is any. A full layer can jam, since a step's products need their whole size in it, which can give a false lack of growth. Growth can be very sensitive to those sizes: making one residue 7% smaller cut one cycle's a hundredfold, and giving fragments that differ only in H their own sizes, in place of one, moved some onsets by over 200 K, in several functionals alike. Growth counts as the film's where it's near its composition, the precursor doesn't go on depositing with its residues, and no one foreign solid stays favoured, with over one atom a nm² of its foreign elements on the face, through all the doses (in unlimited growth, the precursor's) of the last cycle, or of most of the last ones where they swing. One usually is after some dose, so a real film may be impure. Growth doesn't count as self-limited where a longer dose of the precursor, or of a co-reactant with Al or Zn, was found to raise the deposit steeply, to several layers. All four functionals put every checked deposition from a halide, a carbonyl or RuO4 too far uphill, by about half of its enthalpy's mean size, so a lack of growth, or etching, may be false even where they agree. This model missed our pass mark against published processes (70% of each outcome right, and temperatures within 50 K, better than guessing their median and 75% in order). So did an earlier version, whose cases guided its changes. It ran at its own doses, on flat faces, and is fitted to no case, but wasn't built blind to any. Growth counted, self-limited or not, at any temperature that the paper tried, unless one foreign solid stayed favoured. The figures are rev-vdW-DF2's. Its new cases are too few for a pass. Of 6 processes that grew the metal, it grew it in 3, but all of those are just old cases with one more dose. In 6 that grew an oxide or a nitride, it grew no metal, but nothing else either. For 7 precursors, its temperatures of decomposition were a mean 219 K from the published ones (42% of the absolute temperature; +162 K with its sign), or 120 K (23%; +40 K) if their carbon can become graphite, against 85 K for guessing their median. Many of the published ones are only upper bounds, and one is disputed. On the old cases, which are no test of the changes, it grew the metal in 19 of the 24 that did (RPBE in 4, and rev-vdW-DF2 in 2 if every adsorbate crowds every other), and wrongly in 3 of the 11 that didn't. It was off by 78 K (16%; +58 K) in 18 lowest reported temperatures of growth, against 47 K for guessing, and by 267 K (50%; +255 K) in 8 of decomposition, or 126 K (24%; +37 K) with graphite, against 86 K. Temperatures outside 50 to 650 °C count as those ends, and without graphite 9 of the 15 precursors didn't decompose below 650 °C. Most of the processes that grew the metal burn the ligands of Ru, Rh or Ir, and none confirms the model's growth from a chloride, or of a silicide or an aluminide. The model also missed our pass mark on published processes for Co, Cu, Ni, Pt, W and four nitrides, with no silicide or aluminide among them. They were listed beforehand, but the model was then changed after runs on closely related cycles, and a few weren't calculated. In rev-vdW-DF2 it grew the metal in 13 of 15 that did (7 if every adsorbate crowds every other, and 4 in RPBE), though two of those were only a Cu precursor's own decomposition. The count stayed at 13 until more of nitrogen's steps were added, which made it 14, but that came after these results had been seen, so the gain is no test. It grew the metal in just 2 of 12 more that had been set aside as poorer tests. It grew a conducting nitride in 2 of 10 that did, and only from 450 °C. Of 28 that gave an oxide, another nitride or nothing, it wrongly grew the conductor in 11 (4 with that crowding), and nothing in 14. With O₂ or O₃ as the only co-reactant, all 12 processes of Co, Cu, Ni and W really gave oxides, but it gave the metal in 7. It was off by a mean 122 K (23% of the absolute temperature; +89 K with its sign) in 11 lowest reported temperatures of growth, most of all on the nitrides, against 79 K for guessing their median. In 11 temperatures of decomposition, many only bounds and none on Cu or Ni, it was off by 264 K (51%; +264 K), or 135 K (26%; +84 K) with graphite, against 66 K. Those figures count as 650 °C the 2 that didn't grow below that, and the 7 that didn't decompose (1 with graphite)."], "members": [{"member": "W(110)", "note": "With shared crowding, 698 K. At 350 °C rev-vdW-DF2 favours solid WCl3 after WCl6, by 0.16 eV an atom; and WSi2 after Si2H6, by 0.55 eV an atom. The model keeps such atoms on top, for another dose to remove, so a real film may be less pure, or that solid. WCl4 or WCl5 leaves as fast as its vapour pressure in the model allows at 125 °C in rev-vdW-DF2; 50 to 100 °C in optB88-vdW. That rate is an upper bound, and the pressure can be several powers of ten off, so any etching, onset or end of growth there is unsure.", "rev-vdW-DF2": 573.0, "r²SCAN+rVV10": 698.0, "optB88-vdW": 548.0, "RPBE": 548.0}, {"member": "tetragonal WSi₂(112)", "note": "None up to 923 K in RPBE. With shared crowding, none. At 325 °C rev-vdW-DF2 favours solid WCl3 after WCl6, by 0.14 eV an atom. The model keeps such atoms on top, for another dose to remove, so a real film may be less pure, or that solid. Up to 400 °C the film is etched as WCl5 in only some functionals (325 °C in RPBE), so that may be their error. Up to 400 °C the film is etched as WCl4 in only some functionals (350 to 400 °C in RPBE), so that may be their error. Whether the film grows up to 400 °C in rev-vdW-DF2 is reversed if a metal atom can join or leave the film with one halogen, as at a kink. In rev-vdW-DF2 at 225 to 400 °C a dose converts or removes nearly all of the main solid in the one layer within reach, so with a deeper reach it might go on. Near or below the simulated amounts of Cl* and Si*, DFT's layers rebuild the face or react, so their saturation is unsure, and a real face may go on reacting.", "rev-vdW-DF2": 523.0, "r²SCAN+rVV10": 673.0, "optB88-vdW": 548.0}], "agreement": {"margin": 25.0, "all methods but RPBE": {"on_each_member's_sign": {"agree": 2, "disagree": 0}, "on_each_pair's_order": {"agree": 0, "disagree": 0, "too_close_to_tell": 1}}, "all methods": {"on_each_member's_sign": {"agree": 2, "disagree": 0}, "on_each_pair's_order": {"agree": 0, "disagree": 0, "too_close_to_tell": 1}}, "r²SCAN+rVV10 against rev-vdW-DF2": {"on_each_member's_sign": {"agree": 2, "disagree": 0}, "on_each_pair's_order": {"agree": 0, "disagree": 0, "too_close_to_tell": 1}, "mean_difference": 138.0, "mean_absolute_difference_as_percent_of_the_mean_size": 25.1, "mean_absolute_difference_in_changes_between_members_as_percent_of_their_mean_size": 50.0}, "optB88-vdW against rev-vdW-DF2": {"on_each_member's_sign": {"agree": 2, "disagree": 0}, "on_each_pair's_order": {"agree": 0, "disagree": 0, "too_close_to_tell": 1}, "mean_difference": 0.0, "mean_absolute_difference_as_percent_of_the_mean_size": 4.6, "mean_absolute_difference_in_changes_between_members_as_percent_of_their_mean_size": 100.0}}}, {"quantity": "the width of the film's window of self-limited growth up to 400 °C, in K (25 for each temperature in it)", "methods_and_checks": ["Our own mean-field simulations of thermal ALD on one face of the film, every 25 °C from 50 to 650 °C, with rate constants from plane-wave DFT: rev-vdW-DF2's structures and vibrations, and each functional's single points. Doses are 10 Pa of the precursor for 2 s and 100 Pa of each co-reactant for 10 s. optB88-vdW is close kin to rev-vdW-DF2, and RPBE has no dispersion, which can give a molecule a false barrier to landing. The model has only the film's own surface and buries free carbon only where a quantity says so, so it can miss the decomposition that ends a real window. It assumes that by-products never return, so that an uphill cycle can run, that a dose of Si or B limits itself, and that just one layer of a compound film can react in a cycle, and mixes freely. It also assumes that H and a co-reactant's own species don't crowd the precursor's, though in DFT's layers they do. Many windows rest on that, so a note gives rev-vdW-DF2's value with shared crowding where it differs. Each cycle has its own list of steps, whose choice can change a carbon-bearing precursor's growth hundreds of times, and decide whether there is any. A full layer can jam, since a step's products need their whole size in it, which can give a false lack of growth. Growth can be very sensitive to those sizes: making one residue 7% smaller cut one cycle's a hundredfold, and giving fragments that differ only in H their own sizes, in place of one, moved some onsets by over 200 K, in several functionals alike. Growth counts as the film's where it's near its composition, the precursor doesn't go on depositing with its residues, and no one foreign solid stays favoured, with over one atom a nm² of its foreign elements on the face, through all the doses (in unlimited growth, the precursor's) of the last cycle, or of most of the last ones where they swing. One usually is after some dose, so a real film may be impure. Growth doesn't count as self-limited where a longer dose of the precursor, or of a co-reactant with Al or Zn, was found to raise the deposit steeply, to several layers. All four functionals put every checked deposition from a halide, a carbonyl or RuO4 too far uphill, by about half of its enthalpy's mean size, so a lack of growth, or etching, may be false even where they agree. This model missed our pass mark against published processes (70% of each outcome right, and temperatures within 50 K, better than guessing their median and 75% in order). So did an earlier version, whose cases guided its changes. It ran at its own doses, on flat faces, and is fitted to no case, but wasn't built blind to any. Growth counted, self-limited or not, at any temperature that the paper tried, unless one foreign solid stayed favoured. The figures are rev-vdW-DF2's. Its new cases are too few for a pass. Of 6 processes that grew the metal, it grew it in 3, but all of those are just old cases with one more dose. In 6 that grew an oxide or a nitride, it grew no metal, but nothing else either. For 7 precursors, its temperatures of decomposition were a mean 219 K from the published ones (42% of the absolute temperature; +162 K with its sign), or 120 K (23%; +40 K) if their carbon can become graphite, against 85 K for guessing their median. Many of the published ones are only upper bounds, and one is disputed. On the old cases, which are no test of the changes, it grew the metal in 19 of the 24 that did (RPBE in 4, and rev-vdW-DF2 in 2 if every adsorbate crowds every other), and wrongly in 3 of the 11 that didn't. It was off by 78 K (16%; +58 K) in 18 lowest reported temperatures of growth, against 47 K for guessing, and by 267 K (50%; +255 K) in 8 of decomposition, or 126 K (24%; +37 K) with graphite, against 86 K. Temperatures outside 50 to 650 °C count as those ends, and without graphite 9 of the 15 precursors didn't decompose below 650 °C. Most of the processes that grew the metal burn the ligands of Ru, Rh or Ir, and none confirms the model's growth from a chloride, or of a silicide or an aluminide. The model also missed our pass mark on published processes for Co, Cu, Ni, Pt, W and four nitrides, with no silicide or aluminide among them. They were listed beforehand, but the model was then changed after runs on closely related cycles, and a few weren't calculated. In rev-vdW-DF2 it grew the metal in 13 of 15 that did (7 if every adsorbate crowds every other, and 4 in RPBE), though two of those were only a Cu precursor's own decomposition. The count stayed at 13 until more of nitrogen's steps were added, which made it 14, but that came after these results had been seen, so the gain is no test. It grew the metal in just 2 of 12 more that had been set aside as poorer tests. It grew a conducting nitride in 2 of 10 that did, and only from 450 °C. Of 28 that gave an oxide, another nitride or nothing, it wrongly grew the conductor in 11 (4 with that crowding), and nothing in 14. With O₂ or O₃ as the only co-reactant, all 12 processes of Co, Cu, Ni and W really gave oxides, but it gave the metal in 7. It was off by a mean 122 K (23% of the absolute temperature; +89 K with its sign) in 11 lowest reported temperatures of growth, most of all on the nitrides, against 79 K for guessing their median. In 11 temperatures of decomposition, many only bounds and none on Cu or Ni, it was off by 264 K (51%; +264 K), or 135 K (26%; +84 K) with graphite, against 66 K. Those figures count as 650 °C the 2 that didn't grow below that, and the 7 that didn't decompose (1 with graphite)."], "members": [{"member": "W(110)", "note": "With shared crowding, 0 K. At 350 °C rev-vdW-DF2 favours solid WCl3 after WCl6, by 0.16 eV an atom; and WSi2 after Si2H6, by 0.55 eV an atom. The model keeps such atoms on top, for another dose to remove, so a real film may be less pure, or that solid. WCl4 or WCl5 leaves as fast as its vapour pressure in the model allows at 125 °C in rev-vdW-DF2; 50 to 100 °C in optB88-vdW. That rate is an upper bound, and the pressure can be several powers of ten off, so any etching, onset or end of growth there is unsure.", "rev-vdW-DF2": 125.0, "r²SCAN+rVV10": 0.0, "optB88-vdW": 150.0, "RPBE": 150.0}, {"member": "tetragonal WSi₂(112)", "note": "With shared crowding, 0 K. At 325 °C rev-vdW-DF2 favours solid WCl3 after WCl6, by 0.14 eV an atom. The model keeps such atoms on top, for another dose to remove, so a real film may be less pure, or that solid. Up to 400 °C the film is etched as WCl5 in only some functionals (325 °C in RPBE), so that may be their error. Up to 400 °C the film is etched as WCl4 in only some functionals (350 to 400 °C in RPBE), so that may be their error. Whether the film grows up to 400 °C in rev-vdW-DF2 is reversed if a metal atom can join or leave the film with one halogen, as at a kink. In rev-vdW-DF2 at 225 to 400 °C a dose converts or removes nearly all of the main solid in the one layer within reach, so with a deeper reach it might go on. Near or below the simulated amounts of Cl* and Si*, DFT's layers rebuild the face or react, so their saturation is unsure, and a real face may go on reacting.", "rev-vdW-DF2": 175.0, "r²SCAN+rVV10": 25.0, "optB88-vdW": 150.0, "RPBE": 0.0}], "agreement": {"margin": 25.0, "all methods but RPBE": {"on_each_member's_sign": {"agree": 0, "disagree": 0, "too_close_to_tell": 2}, "on_each_pair's_order": {"agree": 0, "disagree": 0, "too_close_to_tell": 1}}, "all methods": {"on_each_member's_sign": {"agree": 0, "disagree": 0, "too_close_to_tell": 2}, "on_each_pair's_order": {"agree": 0, "disagree": 1}}, "r²SCAN+rVV10 against rev-vdW-DF2": {"on_each_member's_sign": {"agree": 0, "disagree": 0, "too_close_to_tell": 2}, "on_each_pair's_order": {"agree": 0, "disagree": 0, "too_close_to_tell": 1}, "mean_difference": -138.0, "mean_absolute_difference_as_percent_of_the_mean_size": 91.7, "mean_absolute_difference_in_changes_between_members_as_percent_of_their_mean_size": 50.0}, "optB88-vdW against rev-vdW-DF2": {"on_each_member's_sign": {"agree": 2, "disagree": 0}, "on_each_pair's_order": {"agree": 0, "disagree": 0, "too_close_to_tell": 1}, "mean_difference": 0.0, "mean_absolute_difference_as_percent_of_the_mean_size": 16.7, "mean_absolute_difference_in_changes_between_members_as_percent_of_their_mean_size": 100.0}, "RPBE against rev-vdW-DF2": {"on_each_member's_sign": {"agree": 1, "disagree": 0, "too_close_to_tell": 1}, "on_each_pair's_order": {"agree": 0, "disagree": 1}, "mean_difference": -75.0, "mean_absolute_difference_as_percent_of_the_mean_size": 66.7, "mean_absolute_difference_in_changes_between_members_as_percent_of_their_mean_size": 400.0}}}]}